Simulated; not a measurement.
{"formula": "Ag3CmS3", "space_group": "R-3", "property": "magnetic ground state among collinear orders", "method": {"name": "r²SCAN", "program": "dft", "known_error": "On compounds of Ce, Yb and the actinides in our tests, it told rightly whether a magnet has a net moment or is an antiferromagnet in 29 of 41, and gave moments to 30 of 43 that have no magnetic order."}, "notes": ["The moments are spins alone, and a site's is that within a sphere whose radius is about 0.4 of its atom's shortest bond.", "The values with spin–orbit coupling rest on a further run, with no atom moved and the spins started along c. All the others leave it out.", "Nearly all the compounds of Cm from which the hull is built are copies of like elements' compounds, so a missing competing phase is likelier than usual.", "The gap in r²SCAN is typically 20 to 30% too narrow, by our tests."], "caution": "Some of these results are doubtful; see the notes after them.", "values": {"magnetic_order": "antiferromagnetic", "kind_of_order_is_decided_in_this_method": true, "net_moment_μB_per_formula_unit": 0.0, "site_moments_μB": {"Cm": [6.67, -6.67]}, "with_spin_orbit": {"sizes_of_spin_moments_μB": {"Cm": 6.5}}, "without_it_on_the_same_k_points": {"sizes_of_spin_moments_μB": {"Cm": 6.67}}, "list_of_orders": [{"order": "the ground state's order (spins opposed in all of the Cm–Cm pairs at 4.19 Å and all at 6.73 Å)", "energy_meV_per_magnetic_atom": -16.2}, {"order": "spins opposed in all of the Cm–Cm pairs at 4.19 Å and none at 6.73 Å", "energy_meV_per_magnetic_atom": -16.2}, {"order": "spins opposed in 2/3 of the Cm–Cm pairs at 4.19 Å and none at 6.73 Å", "energy_meV_per_magnetic_atom": -11.2}, {"order": "spins opposed in 2/3 of the Cm–Cm pairs at 4.19 Å and all at 6.73 Å", "energy_meV_per_magnetic_atom": -11.1}, {"order": "parallel spins", "energy_meV_per_magnetic_atom": 0}]}, "structure": {"cell": {"a": 7.262, "c": 20.298}, "sites": [["Ag", "18f", 0.0047, 0.3153, 0.1238], ["Cm", "6c", 0, 0, 0.3341], ["S", "18f", 0.0028, 0.3546, 0.9239]], "relaxed_in": "r²SCAN", "starting_structure": "a guess, made by putting other elements into another crystal's structure, with its cell estimated from like compounds, by learned potentials and a fit to DFT's volumes"}, "ground_state": {"method": "r²SCAN", "program": "dft", "energy_above_hull_meV_per_atom": 22}, "notes_on_the_results": {"notes": ["By their coarse meshes of k-points, the list's energies can be several meV off.", "Spins are opposed in all of the Cm–Cm pairs at 4.19 Å. The spins form alternating (101) layers, 2.0 to 4.0 Å apart.", "This is the lowest state found from eight collinear starts. The list's distances and energies, per Cm, are from rougher runs with fewer k-points, on the structure relaxed from parallel spins. With the full k-points, and relaxed only where that promised a gain, this state lies 16.1 meV per Cm below parallel spins. Relaxing this order promised next to no gain, so its structure is the one to which the parallel start relaxed. The list leaves out further states, from −5.9 up."]}}